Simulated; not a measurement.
{"property": "nucleation of a metal on a surface: a small cluster", "metal": "W", "atoms": 3, "substrate": "Ru(0001), with a quarter layer of O in hcp hollows (2×2)", "series": ["W clusters on Ru(0001), with a quarter layer of O in hcp hollows (2×2), by the number of atoms", "Clusters of 3 atoms on Ru(0001), with a quarter layer of O in hcp hollows (2×2), by the metal", "Clusters of 3 W atoms, by the substrate"], "slab": "The slab was cut from the bulk crystal, with 4 atomic layers. The lowest 2 are held at the bulk's places. Its cell has 68 atoms.", "method": "Plane-wave PAW DFT, with a dipole correction, a 3×3 k-mesh and 0.15 eV of Gaussian smearing, from which the energies are extrapolated to none. r²SCAN+rVV10 (cutoff 570 eV) chose the structures. RPBE (510 eV) and PBEsol (510 eV) relaxed those again wherever they give a value, with no wider search. All are on r²SCAN+rVV10's lattice. In the DFT code each final energy had a search for lower electronic states with collinear spins, which doesn't try every magnetic order. There is no spin–orbit, zero-point or thermal term, and no vibrations were calculated. The free atom is in each method's lowest state, which needn't be the real atom's.", "search": "The learned potentials PET-MAD-S v1.6.0 and PET-OMat-S v1.0.0 (with D3) and a third one relaxed 530 random, grown and altered starts, and any that split or came within 4.3 Å of its periodic image was dropped. r²SCAN+rVV10 at 450 eV on a 2×2 k-mesh shifted off Γ began to relax 9 of their low structures, and went on with 2, of which 1 had the full settings. A potential also chose some of the relaxations' steps, but every structure here ends on DFT's own forces (at most 0.06 eV/Å, or 0.08 in the other relaxed methods).", "definitions": "On the learned potentials most of this metal's clusters break bonds of this surface, so flat and heaped ones aren't compared. The energies are of the lowest structure that was met by relaxing clusters onto the surface, and include any reaction, so the binding against free atoms is only a lower bound. A positive binding is a gain.", "known_errors": "This method missed our own marks against measurements. In r²SCAN+rVV10, dimers' binding on metals had a median error of 47% (0.09 eV; always guessing the measured median gives 34%), too strong in 6 of 14, with the right sign in 10 of 11 changes over 0.1 eV. Lone atoms' binding, nearly all on metals, had a median error of 26% (0.53 eV; always guessing the measured median gives 15%), too strong in 21 of 26, with the right sign in 48 of 62 changes over 0.1 eV. Whether the flat cluster of six is the lower gave the observed wetting in 50 of 59 pairs, and wrongly said 'wets' in 9 and 'does not wet' in 0, while guessing that metals alone are wetted gets 50. No nitride, silica or passivated face was among these. A search of twice the effort from another seed, on 5 random pairs of this sort, ended over 0.1 eV lower for 3 of 10 structures and as much higher for 1 (by at most 0.6 eV, or 4% of that one's binding against free atoms).", "doubts": ["Some of these results are doubtful; see the notes after them."], "energies_eV": {"binding per atom, against lone adatoms": {"r²SCAN+rVV10": 1.01, "RPBE": 0.54, "PBEsol": 0.96}, "energy per atom over the bulk metal": {"r²SCAN+rVV10": -0.27, "RPBE": -0.47, "PBEsol": -0.19}, "binding per atom, against free atoms": {"r²SCAN+rVV10": 8.62, "RPBE": 8.13, "PBEsol": 9.34}}, "agreement_on_the_sign": {"binding per atom, against lone adatoms": "all 3 methods agree"}, "structures_in_r²SCAN+rVV10": {"surface_cell_ang": [[10.79, 0.0], [-5.39, 9.34]], "lowest": {"shape": "a line", "distances_between_neighbours_ang": [2.98, 3.06], "each_atom's_nearest_in_the_slab_ang": ["O 1.78, O 1.89", "O 1.91, O 1.91", "O 1.78, O 1.90"], "heights_over_the_clean_slab's_highest_atom_but_H_ang": [0.79, 0.84, 0.8], "slab_bonds_parted": {"O–Ru": 10}, "largest_move_of_a_slab_atom_but_H_ang": 3.43, "bader_charge_e": 4.8, "atoms'_Hirshfeld_moments_muB": [0.0, 0.0, 0.0], "moment_of_the_cell_muB": 0.0, "work_function_eV": 5.04, "binding_within_the_cluster_lifted_off_and_frozen_eV": 2.99, "binding_of_that_frozen_cluster_to_the_slab_eV": 22.88, "distance_to_its_periodic_image_ang": 4.8, "atoms_from_its_middle_ang": ["W -3.00 -0.22 -0.02", "W -0.03 -0.01 0.03", "W 3.02 0.23 -0.01"], "nearest_slab_atoms_ang": ["O 4.53 1.15 0.20", "O -4.49 -1.19 0.16", "O -1.56 0.07 1.18", "O 1.53 0.00 1.14", "Ru 2.07 1.28 -1.93", "Ru -1.87 -1.20 -1.89", "Ru -0.58 1.31 -1.90", "Ru 0.79 -1.22 -1.92", "Ru -3.30 1.29 -1.93", "Ru 3.48 -1.21 -1.94", "Ru -4.69 -1.21 -1.95", "Ru 4.82 1.24 -1.94"]}}, "lone_adatom": {"binding_against_the_free_atom_eV": {"r²SCAN+rVV10": 7.61, "RPBE": 7.59, "PBEsol": 8.37}, "in_r²SCAN+rVV10": {"each_atom's_nearest_in_the_slab_ang": ["O 1.72, O 1.81"], "heights_over_the_clean_slab's_highest_atom_but_H_ang": [0.85], "slab_bonds_parted": {"O–Ru": 5}, "largest_move_of_a_slab_atom_but_H_ang": 2.84, "bader_charge_e": 1.87, "atoms'_Hirshfeld_moments_muB": [0.0], "moment_of_the_cell_muB": 0.0, "work_function_eV": 6.02}}, "free_atom's_unpaired_electrons": {"r²SCAN+rVV10": 6.0, "RPBE": 6.0, "PBEsol": 6.0}, "bulk_metal_cohesive_energy_eV": {"r²SCAN+rVV10": 8.35, "RPBE": 7.66, "PBEsol": 9.14}, "clean_slab_in_r²SCAN+rVV10": {"work_function_eV": 5.3}, "other_runs": "Those of the lone adatom, the clean slab and the other references are in this pair's record of two atoms, and each smaller cluster's in its own.", "notes_on_the_results": {"doubts": ["On the learned potentials, bonds of the slab parted under 97% of the clusters of four that were let down on it. Such structures are many, so a lower one may well have been missed, for the lone adatom too.", "The clean slab is magnetic in r²SCAN+rVV10, which may be an artefact, and the energies there include whatever of that magnetism the metal quenches."]}, "run_times": ["relaxations with a learned potential, and not DFT, 2 runs (71 atoms): 11 to 27 s each on one shared H100.", "search for a cluster's structures on the learned potential PET-MAD-S v1.6.0 (71 atoms): 1,377 s on 8 vCPUs (AMD EPYC).", "search for a cluster's structures on the learned potential PET-OMat-S v1.0.0 (71 atoms): 1,105 s on 8 vCPUs (AMD EPYC).", "r²SCAN+rVV10 points of a first look at a cluster, in the DFT code, 3 runs (71 atoms): 186 to 211 s each on 8 vCPUs (AMD EPYC).", "r²SCAN+rVV10 points of a first look at a cluster (first steps chosen on PET-MAD-S v1.6.0, corrected to them), in the DFT code, 3 runs (71 atoms): 203 to 554 s each on 8 vCPUs (AMD EPYC, Intel Xeon).", "r²SCAN+rVV10 points of a first look at a cluster (first steps chosen on PET-OMat-S v1.0.0, corrected to them), in the DFT code, 3 runs (71 atoms): 232 to 328 s each on 8 vCPUs (AMD EPYC, Intel Xeon).", "r²SCAN+rVV10 points that relax a cluster (first steps chosen on PET-OMat-S v1.0.0, corrected to them), in the DFT code, 2 runs (71 atoms): 49 to 88 s each on 8 vCPUs (AMD EPYC).", "r²SCAN+rVV10 points that relax a cluster, with the search for lower states (first steps chosen on PET-OMat-S v1.0.0, corrected to them), in the DFT code (71 atoms): 1,226 s on 16 vCPUs (AMD EPYC).", "RPBE points that relax a cluster, with the search for lower states (first steps chosen on PET-OMat-S v1.0.0, corrected to them), in the DFT code (71 atoms): 388 s on 16 vCPUs (AMD EPYC).", "PBEsol points that relax a cluster, with the search for lower states (first steps chosen on PET-OMat-S v1.0.0, corrected to them), in the DFT code (71 atoms): 295 s on 16 vCPUs (AMD EPYC).", "r²SCAN+rVV10 single points of a cluster lifted off its slab, with the search for lower states, in the DFT code (3 atoms): 385 s on 8 vCPUs (Intel Xeon)."]}